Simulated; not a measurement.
{"series": "On Cu(111) with an adatom, one Cu atom takes 1 Cl and then one PMe₃ after another", "what_changes": "their number", "about": "These values are gathered from the members' own records, and the series may have further members that aren't given here. A pair of members is compared in the methods that have both. The methods disagree on it if two put it in opposite orders, each by more than any stated margin, and it's otherwise too close to tell if one is within that margin. Signs are counted likewise. A percentage is null where the mean size is within the margin. Agreement between methods doesn't show that they're right.", "quantities": [{"quantity": "the energy of the whole removal from this site, in eV", "methods_and_checks": ["A model of a step in thermal atomic layer etching. Materials and reagents are varied systematically, so this pair needn't be a known or workable etch. Each value is the energy of its equation's right side less the left, so a large positive one is a very unfavourable step. What isn't in square brackets is a gas. Each gas is the one written molecule, though some would condense or form dimers, as those of Al and Ga do strongly. Plane-wave PAW DFT, with no zero-point terms. Learned potentials proposed the structures, r²SCAN+rVV10 converged them, and any other method is a single point on those. RPBE has no dispersion term, so can put a state that dispersion binds, as it does a large adsorbed molecule, far too high. This sort of step hasn't been checked against measurements on surfaces."], "members": [{"member": "1", "note": "[surface] + HCl + PMe₃ → [flat surface] + CuCl(PMe₃) + 0.5 H₂.", "r²SCAN+rVV10": -1.18, "rev-vdW-DF2": -1.14, "RPBE": -1.27}, {"member": "2", "note": "[surface] + HCl + 2 PMe₃ → [flat surface] + CuCl(PMe₃)₂ + 0.5 H₂.", "r²SCAN+rVV10": -2.11, "rev-vdW-DF2": -1.87, "RPBE": -1.65}], "agreement": {"margin": 0.03, "all methods but RPBE": {"on_each_member's_sign": {"agree": 2, "disagree": 0}, "on_each_pair's_order": {"agree": 1, "disagree": 0}}, "all methods": {"on_each_member's_sign": {"agree": 2, "disagree": 0}, "on_each_pair's_order": {"agree": 1, "disagree": 0}}, "rev-vdW-DF2 against r²SCAN+rVV10": {"on_each_member's_sign": {"agree": 2, "disagree": 0}, "on_each_pair's_order": {"agree": 1, "disagree": 0}, "mean_difference": 0.14, "mean_absolute_difference_as_percent_of_the_mean_size": 8.5, "mean_absolute_difference_in_changes_between_members_as_percent_of_their_mean_size": 21.5}, "RPBE against r²SCAN+rVV10": {"on_each_member's_sign": {"agree": 2, "disagree": 0}, "on_each_pair's_order": {"agree": 1, "disagree": 0}, "mean_difference": 0.185, "mean_absolute_difference_as_percent_of_the_mean_size": 16.7, "mean_absolute_difference_in_changes_between_members_as_percent_of_their_mean_size": 59.1}}}, {"quantity": "the energy of the whole removal from the bulk crystal, in eV", "methods_and_checks": ["A model of a step in thermal atomic layer etching. Materials and reagents are varied systematically, so this pair needn't be a known or workable etch. Each value is the energy of its equation's right side less the left, so a large positive one is a very unfavourable step. What isn't in square brackets is a gas. Each gas is the one written molecule, though some would condense or form dimers, as those of Al and Ga do strongly. Plane-wave PAW DFT, with no zero-point terms. Learned potentials proposed the structures, r²SCAN+rVV10 converged them, and any other method is a single point on those. RPBE has no dispersion term, so can put a state that dispersion binds, as it does a large adsorbed molecule, far too high. This sort of step hasn't been checked against measurements on surfaces."], "members": [{"member": "1", "note": "[Cu's share of the crystal] + HCl + PMe₃ → CuCl(PMe₃) + 0.5 H₂.", "r²SCAN+rVV10": -0.21, "rev-vdW-DF2": -0.32, "RPBE": -0.55}, {"member": "2", "note": "[Cu's share of the crystal] + HCl + 2 PMe₃ → CuCl(PMe₃)₂ + 0.5 H₂.", "r²SCAN+rVV10": -1.14, "rev-vdW-DF2": -1.05, "RPBE": -0.93}], "agreement": {"margin": 0.03, "all methods but RPBE": {"on_each_member's_sign": {"agree": 2, "disagree": 0}, "on_each_pair's_order": {"agree": 1, "disagree": 0}}, "all methods": {"on_each_member's_sign": {"agree": 2, "disagree": 0}, "on_each_pair's_order": {"agree": 1, "disagree": 0}}, "rev-vdW-DF2 against r²SCAN+rVV10": {"on_each_member's_sign": {"agree": 2, "disagree": 0}, "on_each_pair's_order": {"agree": 1, "disagree": 0}, "mean_difference": -0.01, "mean_absolute_difference_as_percent_of_the_mean_size": 14.8, "mean_absolute_difference_in_changes_between_members_as_percent_of_their_mean_size": 21.5}, "RPBE against r²SCAN+rVV10": {"on_each_member's_sign": {"agree": 2, "disagree": 0}, "on_each_pair's_order": {"agree": 1, "disagree": 0}, "mean_difference": -0.065, "mean_absolute_difference_as_percent_of_the_mean_size": 40.7, "mean_absolute_difference_in_changes_between_members_as_percent_of_their_mean_size": 59.1}}}]}